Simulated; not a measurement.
{"series": "Selective deposition: Ta(NtBu)(NMe₂)₃ [(tert-butylimido)tris(dimethylamido)tantalum] on a layer of aniline on each surface", "what_changes": "the surface", "about": "These values are gathered from the members' own records, and the series may have further members that aren't given here. A pair of members is compared in the methods that have both. The methods disagree on it if two put it in opposite orders, each by more than any stated margin, and it's otherwise too close to tell if one is within that margin. Signs are counted likewise. A percentage is null where the mean size is within the margin. Agreement between methods doesn't show that they're right.", "quantities": [{"quantity": "the whole precursor's adsorption energy on the full layer, in eV", "methods_and_checks": ["Plane-wave PAW DFT on slabs in the DFT code. Learned potentials proposed the structures, r²SCAN+rVV10 converged them, and any other method is a single point on those. Energies have no zero-point terms. Each member has the fastest of its searched reactions, by transition-state theory at 250 °C and 10 Pa, so the sort can change along the series. A product can fall back until its by-product leaves, or until a further step uses it up, which is assumed to take a second. An H atom that splits off an arriving molecule on a metal is assumed not to return. The layer is one packing in a small periodic cell, on an ideal slab, and a missing molecule repeats in every cell. A real layer has a range of gaps, and boundaries and dirt, and can spread aside to make room. A co-reactant can also change it, as by hydrolysing a silane's remaining ligands. So these numbers don't say whether a real film grows. No barrier in a layer has been checked against a measurement. Forty cases on layers were searched again, from another seed and with twice the effort. In r²SCAN+rVV10, 76 bound states moved by 0.06 eV on average (5% of the binding), and three were lower by 0.2 to 0.9 eV. 126 reactions' tops moved by 0.15 eV (13% of their mean distance from the gas's level): 12 were lower by 0.2 to 1.3 eV, and 14 higher by 0.2 to 1.0. So the fastest rate at 250 °C moved over a hundredfold on 17 of 75 faces. Both searches share their potentials and their rules for sites, and can miss the same path. These are calculated steps on ideal slabs, and no forecast of whether or where a film grows, even where the methods agree. A rule that we built on such steps called 22 of 50 published cases of selective deposition rightly (44%), where always saying “no selectivity” gets 25."], "members": [{"member": "bare Ru(0001)", "r²SCAN+rVV10": -1.15, "rev-vdW-DF2": -0.94, "optB88-vdW": -1.27}, {"member": "bare W(110)", "r²SCAN+rVV10": -1.02, "rev-vdW-DF2": -0.84}]}, {"quantity": "the energy of the fastest reaction's top on the full layer, from the reactants, in eV"}, {"quantity": "the whole precursor's adsorption energy on the layer with one molecule missing, in eV", "methods_and_checks": ["Plane-wave PAW DFT on slabs in the DFT code. Learned potentials proposed the structures, r²SCAN+rVV10 converged them, and any other method is a single point on those. Energies have no zero-point terms. Each member has the fastest of its searched reactions, by transition-state theory at 250 °C and 10 Pa, so the sort can change along the series. A product can fall back until its by-product leaves, or until a further step uses it up, which is assumed to take a second. An H atom that splits off an arriving molecule on a metal is assumed not to return. The layer is one packing in a small periodic cell, on an ideal slab, and a missing molecule repeats in every cell. A real layer has a range of gaps, and boundaries and dirt, and can spread aside to make room. A co-reactant can also change it, as by hydrolysing a silane's remaining ligands. So these numbers don't say whether a real film grows. No barrier in a layer has been checked against a measurement. Forty cases on layers were searched again, from another seed and with twice the effort. In r²SCAN+rVV10, 76 bound states moved by 0.06 eV on average (5% of the binding), and three were lower by 0.2 to 0.9 eV. 126 reactions' tops moved by 0.15 eV (13% of their mean distance from the gas's level): 12 were lower by 0.2 to 1.3 eV, and 14 higher by 0.2 to 1.0. So the fastest rate at 250 °C moved over a hundredfold on 17 of 75 faces. Both searches share their potentials and their rules for sites, and can miss the same path. These are calculated steps on ideal slabs, and no forecast of whether or where a film grows, even where the methods agree. A rule that we built on such steps called 22 of 50 published cases of selective deposition rightly (44%), where always saying “no selectivity” gets 25."], "members": [{"member": "bare Ru(0001)", "r²SCAN+rVV10": -3.08, "rev-vdW-DF2": -2.26, "optB88-vdW": -2.29}, {"member": "bare W(110)", "r²SCAN+rVV10": -1.2, "rev-vdW-DF2": -1.01, "optB88-vdW": -1.31}]}, {"quantity": "the energy of the fastest reaction's top on the layer with one molecule missing, from the reactants, in eV"}]}